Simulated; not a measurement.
{"title": "Electromigration barriers: the Si interstitial in Ni3Si", "crystal": {"formula": "Ni3Si", "structure": "L12", "space group": "Pm-3m (221)", "r²SCAN conventional cell's edges in Å, and its angles": [3.464, 3.464, 3.464, 90.0, 90.0, 90.0]}, "method": "Plane-wave PAW DFT in our DFT code, in a periodic cell of 128 sites, at the perfect crystal's lattice at 0 K, with no spin–orbit coupling or zero-point energy. The learned potential PET-MAD proposed the starting structures, and gives none of the values. Structures and vibrations are r²SCAN's, without spin, with 0.25 eV of Gaussian smearing and k-points about 0.26 Å⁻¹ apart. Energies are single points on an interpolated mesh that is three times as fine, extrapolated from 0.15 eV of smearing to none, each with a search for lower electronic and magnetic states at 0.32 Å⁻¹. PBEsol and RPBE take those structures, scaled to their own volumes of the crystal. The smooth cutoff's middle is 480 eV in r²SCAN and 360 eV in the others. Each energy is corrected to zero pressure, by r²SCAN's stress and bulk modulus. The vibrations of form 2, form 3 and the saddle of hop 2 were run separately, in 30 minutes on an H100, and aren't among its listed runs.", "lab_check": "This method missed its lab check. The main method differed from the measured values of 12 energies of vacancies' formation and migration by 12% on average; 5 elements' activation energies of self-diffusion by 3% on average; 5 elements' diffusion coefficients at high temperatures by a factor of 6.9 on average (all too low); 7 tracers' activation energies in compounds by 27% on average (5 too high); and 4 tracers' diffusion coefficients in compounds by a factor of 110 on average (all too low). Those are in Al, Co, Cu, Mo, MoSi2, Ni2Si, Ni3Al, NiAl, TiAl and W, and we found no firm value for Ru, Rh or Ir. Only the compounds' tracers were outside our limits. Compounds were taken as exactly stoichiometric, though a slight excess of one element can move their energies by more than these misses.", "our_tests": "In r²SCAN, in five or six crystals of high symmetry, cells of over twice the size moved 24 single defects' formation energies by 2% on average (0.13 eV at most), and 10 vacancies' barriers by 2% (0.08 eV). One of those cells' 9 searches for an interstitial missed its lowest form, by 0.2 eV. Denser k-points moved such energies by under 1% on average, and prefactors by up to threefold. A second search, on another potential, repeated 20 of 20 defects' barriers, and VASP's single points differed on 13 by under 1% on average (0.04 eV at most). A search can still miss a lower form or route. ", "about": "As this defect travels it carries 1 Si atom with it. A migration barrier is the highest saddle of the lowest route found on which the defect advances without end, over the lowest form that has the same atoms, which needn't lie on that route. How much it carries depends on its number too, so the activation energy adds its formation energy, with atoms taken from or given to the bulk. That is an effective energy at 300 °C, with the chemical potentials that the bulk's single defects set at the exact composition. Rates are from classical harmonic transition-state theory, with the forms in equilibrium with each other, and are poor for barriers under about 0.15 eV. All methods use r²SCAN's vibrations of all the free atoms, in which any mode under 1.0 THz counts as that, but for a saddle's unstable one. Diffusion is that of a walk on the listed hops. A hop with no prefactor of its own takes that of r²SCAN's limiting one, and a form with no vibrations of its own takes the entropy of r²SCAN's lowest. The walk's count of parallel paths can be threefold off. The temperatures stand for a working chip, an accelerated test and the hottest step in making its wiring, at zero pressure. The current's force isn't calculated here. Lengths are in Å, volumes in Å³, charges in e and moments in μB. Bader charges are rough, and are left out where the program found their basins unstable. In r²SCAN the Si interstitial rests at 0 K as Si on Ni's site and Ni interstitial, which is 0.18 eV lower, and its barrier counts from there.", "search": {"about": "The potential tried the extra atom's hops, alone and in exchange with a neighbour. The defect could have at most two further misplaced atoms or empty sites, within about 5 Å. It sought no saddle over 7 eV. r²SCAN screened the likely hops by single points, and refined the lowest routes by climbing-image elastic bands.", "on the potential": {"forms": 7, "elastic bands": 353}, "in r²SCAN": {"single points": 13, "relaxations": 4, "elastic bands": 3}}, "effective formation energy of its lowest form, eV": {"r²SCAN": 4.12, "PBEsol": 4.24, "RPBE": 3.58, "spread": "0.66 eV, or 17% of their mean size"}, "binding energy of form 1 against its parts far apart (Si on Ni's site and Ni interstitial), in eV, positive if bound": {"r²SCAN": 0.47, "PBEsol": 0.52, "RPBE": 0.51}, "supercell": [[6.9283, 6.9283, 6.9283], [6.9283, -6.9283, -6.9283], [-6.9283, 6.9283, -6.9283]], "perfect crystal, in r²SCAN": {"Si": {"mean Bader charge": 0.48, "mean Bader volume": 10.6}, "Ni": {"mean Bader charge": -0.16, "mean Bader volume": 10.3}}, "forms, with energies over each method's lowest": [{"form": 1, "energy, eV": {"r²SCAN": 0.0, "PBEsol": 0.0, "RPBE": 0.0}, "in r²SCAN": {"parts": [{"part": "Si on Ni's site", "neighbours": {"Ni": "1 at 2.09, 1 at 2.22, 3 at 2.32, 1 at 2.47, 2 at 2.49", "Si": "2 at 2.50"}, "Bader charge": 0.79, "Bader volume": 9.1}, {"part": "Ni interstitial", "neighbours": {"Ni": "1 at 2.06, 1 at 2.20, 1 at 2.41, 2 at 2.54, 2 at 2.59", "Si": "1 at 2.09, 2 at 2.16"}, "Bader charge": -1.07, "Bader volume": 11.7}], "dumbbell": "Ni and Ni share Ni's site, 2.06 Å apart along about ⟨100⟩.", "the parts' distances from each other, from an antisite's lattice site": [1.85], "other atoms far off any site, with that distance": [["Ni", 1.02]], "structure": {"elements, in order": "Si33Ni96", "positions": [[-3.3741, 3.395, -7.2111], [-3.3741, 3.3952, -3.1814], [-3.4626, 7.041, -3.3356], [0.0082, 0.0309, -10.3396], [0.0156, -0.0036, -6.9212], [0.0156, -0.0036, -3.4712], [0.0082, 0.0308, -0.0528], [-0.0034, 3.4647, -6.9177], [-0.0035, 3.4646, -3.4746], [0.0117, 3.4608, 0.0248], [0.0058, 6.9286, -3.4641], [0.004, 6.9003, -0.0229], [-0.115, 10.3837, -0.2357], [3.4649, -3.4734, -6.9164], [3.4649, -3.4733, -3.4759], [3.4483, 0.0, -6.9171], [3.4483, -0.0001, -3.4752], [3.4658, 0.1128, -0.1286], [3.4641, 3.4791, -6.9078], [3.4642, 3.4791, -3.4846], [3.4497, 3.4828, 0.0124], [3.4497, 3.4828, 3.4517], [3.447, 6.9157, -3.4735], [3.4595, 6.8953, -0.0312], [3.4594, 6.8953, 3.4954], [6.9399, -3.4675, -3.489], [6.9323, -0.0278, -3.4414], [6.9341, 0.0002, 0.0001], [6.8133, 3.4554, -3.2285], [6.9294, 3.4659, 0.0102], [6.9293, 3.4659, 3.4538], [10.3752, -0.0125, 0.0093], [-3.2916, 5.3875, -5.1964], [-1.7647, 5.2258, -6.9348], [-1.7501, 3.4573, -5.1962], [3.4678, -1.7265, -8.6295], [-1.7653, 5.2258, -3.4576], [-1.6757, 3.4628, -1.7085], [3.4506, 1.7556, -8.6375], [-1.7262, 8.6697, -3.462], [-1.7303, 6.929, -1.7168], [0.0139, 1.7296, -8.6629], [1.7342, 1.7476, -10.3962], [1.7309, -0.012, -8.6792], [0.0107, 1.7451, -5.1963], [1.7272, 1.7257, -6.9262], [1.7462, -0.0038, -5.1962], [0.0139, 1.7296, -1.7293], [1.727, 1.7257, -3.4661], [1.7308, -0.012, -1.7131], [6.938, -5.2922, -5.1962], [1.7343, 1.7475, 0.0038], [-5.0033, 6.9386, -5.1961], [-0.0152, 5.2111, -5.196], [1.7177, 5.2093, -6.93], [1.7047, 3.4723, -5.1962], [0.0021, 5.2029, -1.7341], [1.7179, 5.2093, -3.4623], [1.7247, 3.4694, -1.7497], [6.9098, -1.7039, -5.196], [1.7309, 5.1761, 0.0008], [1.6991, 3.4665, 1.732], [-0.0057, 8.6425, -1.7389], [1.7195, 8.6426, -3.4655], [1.7234, 6.9374, -1.6991], [6.8229, 1.4456, -5.1963], [1.735, 8.7281, 0.0649], [1.7353, 6.8847, 1.732], [6.8788, 5.5661, -5.196], [-5.1234, 5.1402, -6.8611], [0.7091, 10.4238, 1.732], [3.4402, -1.799, -5.1963], [5.1952, -1.7481, -6.9214], [5.2362, -3.4808, -5.1962], [3.4678, -1.7264, -1.7624], [5.1949, -1.7482, -3.4709], [-1.6756, 3.4628, -8.6838], [3.4486, 1.7725, -5.1961], [5.1686, 1.7196, -6.9289], [5.0604, -0.0593, -5.1962], [3.4507, 1.7556, -1.7551], [5.1688, 1.7197, -3.4635], [5.198, 0.0007, -1.7474], [3.4866, 1.8034, 1.732], [5.202, 1.7415, -0.0021], [-1.7413, 6.9765, -5.1963], [3.4468, 5.1606, -5.1963], [5.1877, 5.2146, -6.9254], [5.234, 3.4701, -5.1963], [3.4526, 5.2054, -1.736], [5.1875, 5.2145, -3.467], [5.1477, 3.4703, -1.702], [3.4803, 5.2016, 1.7319], [5.2024, 5.1916, -0.0038], [5.2139, 3.4759, 1.7321], [10.3807, -1.7228, -1.7279], [5.202, 5.1916, 3.4679], [-1.7806, 10.3986, -1.7622], [3.4674, 8.6179, -1.7678], [-1.7247, 1.7362, -10.397], [5.2049, 6.9237, -1.7343], [3.5735, 8.3628, 1.7322], [-1.7067, 1.7105, -6.9356], [5.3192, 6.8619, 1.7321], [10.3957, 1.6897, -1.6964], [-1.7066, 1.7105, -3.4568], [5.2048, 6.9237, 5.1984], [6.9304, -1.7253, -1.7304], [8.6594, -1.7521, -3.465], [1.7247, 3.4695, -8.6427], [6.9226, 1.7143, -1.7252], [8.6632, 1.7997, -3.529], [8.6516, 0.0092, -1.765], [6.9304, 1.7277, 1.7321], [8.6478, 1.7143, 0.0015], [1.7382, 6.9294, -5.1962], [6.9379, 5.209, -1.7328], [1.8056, -1.7882, -10.4595], [8.6552, 3.4595, -1.6997], [6.9594, 5.1616, 1.7322], [1.7308, -1.7263, -6.9256], [8.6387, 3.45, 1.7321], [6.9378, 5.2089, 5.1966], [1.7311, -1.7263, -3.4667], [1.727, 10.3877, -1.7645], [10.3654, 1.7879, 1.7321], [5.2035, -5.1921, -6.9236], [5.0505, 6.9838, -5.1962], [-4.1599, 3.4853, -5.1963]]}}}, {"form": 2, "energy, eV": {"r²SCAN": 0.03, "PBEsol": 0.04, "RPBE": 0.02}, "in r²SCAN": {"parts": ["Si on Ni's site", {"part": "Ni interstitial", "neighbours": {"Ni": "1 at 2.06, 1 at 2.22, 1 at 2.23, 1 at 2.41, 2 at 2.56, 2 at 2.62", "Si": "2 at 2.14"}}], "dumbbell": "Ni and Ni share Ni's site, 2.06 Å apart along about ⟨010⟩.", "the parts' distances from each other, from an antisite's lattice site": [3.48], "other atoms far off any site, with that distance": [["Ni", 1.04]], "its vibrations' entropy over form 1's, with thermal expansion, in k": -0.1, "its share of these defects at 300 °C": 0.2}}, {"form": 3, "energy, eV": {"r²SCAN": 0.18, "PBEsol": 0.19, "RPBE": 0.13}, "in r²SCAN": {"parts": [{"part": "Si interstitial", "neighbours": {"Ni": "1 at 2.01, 2 at 2.16, 1 at 2.38, 4 at 2.46", "Si": "2 at 2.31"}}], "dumbbell": "Si and Ni share Ni's site, 2.01 Å apart along about ⟨100⟩.", "other atoms far off any site, with that distance": [["Ni", 1.07]], "its vibrations' entropy over form 1's, with thermal expansion, in k": 0.7, "its share of these defects at 300 °C": 0.02}}], "hops, with energies likewise": [{"hop": 1, "from form": 1, "to form": 2, "moves": ["Ni goes 0.89 Å along about ⟨1-10⟩", "Ni goes 0.68 Å, from Ni's site to off the sites"], "saddle, eV": {"r²SCAN": 0.11, "PBEsol": 0.12, "RPBE": 0.09}}, {"hop": 2, "from form": 3, "to form": 1, "moves": ["Ni goes 0.95 Å along about ⟨101⟩", "Si goes 0.77 Å, from off the sites to Ni's site", "Ni goes 0.72 Å, from Ni's site to off the sites"], "saddle, eV": {"r²SCAN": 0.29, "PBEsol": 0.31, "RPBE": 0.23}, "r²SCAN Vineyard prefactor from form 1, THz": 4.0}, {"hop": 3, "from form": 3, "to form": 3, "moves": ["Si goes 1.11 Å along about ⟨101⟩", "Ni goes 0.84 Å, from Ni's site to off the sites", "Ni goes 0.84 Å, from off the sites to Ni's site"], "saddle, eV": {"r²SCAN": 0.36, "PBEsol": 0.37, "RPBE": 0.27}, "r²SCAN Vineyard prefactor from form 1, THz": 2.3}], "directions": {"in any direction": {"the hops in one period of r²SCAN's route, each in some orientation and sense": [3, 3, 2, 1, 1, 2], "limiting hop": {"r²SCAN": 3, "PBEsol": 3, "RPBE": 3}, "migration barrier, eV": {"r²SCAN": 0.36, "PBEsol": 0.37, "RPBE": 0.27, "spread": "0.10 eV, or 29% of their mean size"}, "each method's limiting saddle over the plain Si interstitial, eV": {"r²SCAN": 0.18, "PBEsol": 0.17, "RPBE": 0.14}, "activation energy, with its formation, eV": {"r²SCAN": 4.49, "PBEsol": 4.61, "RPBE": 3.85, "spread": "0.76 eV, or 18% of their mean size"}, "r²SCAN migration volume": 1.0, "rates": {"r²SCAN unstable mode, i THz": 1.8, "r²SCAN Vineyard prefactor from form 1, in the fixed cell, THz": 2.3, "prefactor with thermal expansion, as used, THz": 4.2, "log10 of the passages over one such saddle each way, per second, over the number of defects in the lowest form": {"100 °C": {"r²SCAN": 7.7, "PBEsol": 7.7, "RPBE": 9.0, "spread": 1.3}, "300 °C": {"r²SCAN": 9.4, "PBEsol": 9.4, "RPBE": 10.3, "spread": 0.9}, "400 °C": {"r²SCAN": 9.9, "PBEsol": 9.9, "RPBE": 10.6, "spread": 0.7}}}, "log10 of the defect's own diffusion coefficient at 300 °C, in cm²/s": {"r²SCAN": -6.8, "PBEsol": -6.8, "RPBE": -6.0}, "limiting saddle, in r²SCAN": {"moving atoms": [{"element": "Si", "off the straight line": 0.14, "neighbours": {"Ni": "2 at 2.05, 2 at 2.24, 2 at 2.32", "Si": "2 at 2.31"}, "Bader charge": 0.84, "Bader volume": 8.6}, {"element": "Ni", "off the straight line": 0.09, "neighbours": {"Si": "1 at 2.05, 2 at 2.20", "Ni": "1 at 2.21, 1 at 2.29, 2 at 2.44, 2 at 2.57, 1 at 2.65"}, "Bader charge": -0.86, "Bader volume": 11.4}, {"element": "Ni", "off the straight line": 0.09, "neighbours": {"Si": "1 at 2.05, 2 at 2.20", "Ni": "1 at 2.21, 1 at 2.29, 2 at 2.44, 2 at 2.57, 1 at 2.65"}, "Bader charge": -0.86, "Bader volume": 11.4}], "structure": {"elements, in order": "Si33Ni96", "positions": [[-3.47, 3.6238, -3.3705], [-3.4829, 6.944, -3.4518], [-0.0046, 0.0089, -10.3878], [-0.002, -0.0012, -6.9252], [0.0323, -0.0361, -3.4728], [-0.0124, 0.0157, 0.0188], [-0.0021, 3.4653, -6.9252], [0.0324, 3.5002, -3.4729], [-0.0123, 3.4485, 0.0188], [0.0087, 6.8921, -3.4965], [-0.0935, 6.7686, 0.0059], [-0.0936, 10.552, 0.0059], [3.4609, -3.4776, -6.9343], [3.461, -3.463, -3.4621], [3.4703, 0.0135, -6.925], [3.452, 0.0403, -3.4951], [3.4648, 0.023, -0.0007], [3.4702, 3.4506, -6.925], [3.452, 3.4238, -3.495], [3.4648, 3.4411, -0.0006], [3.4453, 3.4484, 3.4764], [3.461, 6.9271, -3.4621], [3.5631, 6.5106, -0.099], [3.4582, 6.7685, 3.5576], [6.9236, -3.4731, -3.4595], [6.921, -0.0075, -3.4569], [6.9592, 0.0403, 0.0121], [6.921, 3.4716, -3.4568], [6.9592, 3.4238, 0.0121], [6.937, 3.5002, 3.4318], [10.3891, 0.0135, -0.0061], [-3.3653, 3.8822, -7.0271], [-3.9545, 1.7323, -6.4377], [-3.4573, 5.2598, -5.1801], [-1.6488, 5.2685, -6.933], [-1.7515, 3.4688, -5.1835], [3.454, -1.7099, -8.6325], [-1.7278, 5.2063, -3.4612], [-1.7187, 3.4677, -1.7191], [3.4643, 1.732, -8.6199], [-1.8617, 8.6605, -3.5135], [-1.7448, 6.9247, -1.7456], [-0.0138, 1.7321, -8.6473], [1.7286, 1.732, -10.379], [1.7208, -0.0011, -8.6689], [0.0118, 1.7321, -5.267], [1.7322, 1.7321, -6.9447], [1.7405, 0.003, -5.2007], [0.0493, 1.7321, -1.6023], [1.6942, 1.732, -3.4708], [1.7283, 0.0148, -1.746], [6.9149, -5.1962, -5.1928], [1.7558, 1.7321, 0.0283], [-5.2248, 6.9356, -5.1677], [0.0068, 5.1909, -5.1918], [1.7232, 5.1818, -6.9224], [1.7406, 3.4611, -5.2007], [-0.0029, 5.1858, -1.7363], [1.7276, 5.2013, -3.4709], [1.7284, 3.4493, -1.746], [6.9402, -1.7034, -5.1874], [1.7161, 5.1327, -0.0068], [1.7035, 3.4568, 1.7606], [-0.0908, 8.6603, -2.0481], [1.8027, 8.6603, -3.476], [1.719, 6.9235, -1.7127], [6.8596, 1.7321, -5.0593], [1.0232, 8.6603, -0.1408], [1.8362, 6.9892, 1.6279], [6.9401, 5.1675, -5.1873], [-5.2123, 5.2597, -6.9351], [1.8362, 10.3315, 1.628], [3.4583, -1.7465, -5.1873], [5.1683, -1.7541, -6.9181], [5.2048, -3.463, -5.1851], [3.4688, -1.6599, -1.8155], [5.2111, -1.7267, -3.4737], [-1.7286, 3.4765, -8.6636], [3.4671, 1.732, -5.2353], [5.3005, 1.7319, -6.9508], [5.1707, -0.002, -5.1944], [3.4481, 1.732, -1.7243], [5.1452, 1.7322, -3.4392], [5.2034, 0.0183, -1.7395], [3.4358, 1.732, 1.7085], [5.1882, 1.7318, 0.016], [-1.718, 6.943, -5.1923], [3.4583, 5.2106, -5.1874], [5.1684, 5.2185, -6.9181], [5.1706, 3.4661, -5.1948], [3.4689, 5.1241, -1.8154], [5.2111, 5.1904, -3.4737], [5.2033, 3.4458, -1.739], [3.4709, 5.1327, 1.748], [5.2796, 5.1243, -0.0048], [5.2101, 3.4493, 1.7356], [10.3822, -1.7542, -1.7042], [5.2004, 5.1857, 3.4671], [-1.7449, 10.3959, -1.7453], [3.4428, 8.6601, -1.7], [-1.745, 1.7322, -10.3786], [5.1998, 6.9158, -1.7358], [3.6049, 8.6603, 2.4411], [-1.7642, 1.7317, -6.907], [5.1769, 6.9236, 1.7452], [10.415, 1.732, -1.8364], [-1.4159, 1.7322, -3.3734], [5.2096, 6.9247, 5.2088], [6.9378, -1.7266, -1.747], [8.6515, -1.7034, -3.476], [1.7209, 3.4652, -8.669], [6.9033, 1.7321, -1.681], [8.5233, 1.732, -3.3954], [8.6587, -0.002, -1.7065], [6.935, 1.7321, 1.7698], [8.6996, 1.732, -0.003], [1.7365, 6.9312, -5.2047], [6.9379, 5.1906, -1.747], [1.7232, -1.7607, -10.4042], [8.6588, 3.4661, -1.7065], [6.9351, 5.2013, 1.7365], [1.7232, -1.7177, -6.9224], [8.6648, 3.4611, 1.7236], [6.9253, 5.2065, 5.1919], [1.7276, -1.7373, -3.4709], [1.7192, 10.397, -1.7128], [10.4088, 1.732, 1.7321], [5.1556, -5.1964, -6.9284], [5.2048, 6.9271, -5.1848]]}}}}, "for reference, copper's vacancy, calculated alike": {"migration barrier, eV": {"r²SCAN": 0.81, "PBEsol": 0.82, "RPBE": 0.69}, "activation energy, with its formation, eV": {"r²SCAN": 1.96, "PBEsol": 2.07, "RPBE": 1.68}}, "doubts": ["Some of these results are doubtful; see the notes after them."], "notes_on_the_results": {"doubts": ["Among the single defects, which set the chemical potentials: The search found other magnetic states, lower by up to 0.41 eV in r²SCAN and 0.11 eV in RPBE. Their energies are used, but their structures weren't relaxed again. r²SCAN tends to overstate metals' magnetism."]}, "run_times": ["r²SCAN relaxation of the crystal, and its stresses in each functional, in our DFT code (4 atoms): 40 s on 16 vCPUs (AMD EPYC).", "r²SCAN relaxation in our DFT code (128 atoms): 12 s on 16 vCPUs (AMD EPYC).", "r²SCAN single point, with a search for lower electronic states, in our DFT code (128 atoms): 2,692 s on 16 vCPUs (AMD EPYC).", "PBEsol single point, with a search for lower electronic states, in our DFT code, 6 runs (128 to 129 atoms): 15 to 21 s each on one H200.", "RPBE single point, with a search for lower electronic states, in our DFT code, 7 runs (128 to 129 atoms): 16 to 28 s each on one H200.", "r²SCAN vibrations in our DFT code, 4 runs (128 to 129 atoms): 13 to 665 s each on one H200.", "search for forms and paths on a learned potential (129 atoms): 3,020 s on 16 vCPUs (AMD EPYC).", "r²SCAN single points on proposed structures in our DFT code, 3 runs (129 atoms): 11 to 27 s each on one H200.", "r²SCAN relaxation in our DFT code, 4 runs (129 atoms): 10 to 11 s each on one H200.", "r²SCAN climbing-image elastic band in our DFT code, 3 runs (129 atoms): 26 to 30 s each on one H200.", "r²SCAN single point, with a search for lower electronic states, in our DFT code, 6 runs (129 atoms): 38 to 74 s each on one H200.", "PBEsol single point, with a search for lower electronic states, in our DFT code (129 atoms): 19 s on one H100."]}